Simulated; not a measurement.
{"formula": "Ti8NiRh3", "space_group": "P4/mmm", "property": "orbital make-up of the electronic states", "method": {"name": "r²SCAN, with Löwdin's projections of the states", "program": "our DFT code", "known_error": "In our tests on 61 crystals, our DFT code and VASP agreed within 0.05 eV on a centre and 1 point on a share nine times in ten, but another choice of orbitals often changes a share by 10 to 60% of itself, and typically moves a centre by 0.1 eV, or by 0.3 for an early metal's d and 0.7 for a metal's p."}, "notes": ["Our DFT code projects the states on free atoms' orbitals, made orthogonal by Löwdin's method, and our own script averages over energy, so counts and shares are approximate.", "A shell's centre is the mean energy of the middle 80% of its filled states, over all its element's atoms, and its marks are the means around their 10% and 90% points. Its count includes its share of the bonds, so a formally empty shell has one too.", "Energies are from the Fermi level, and states are counted down to −12 eV, or −17 for Ti 3d. A shell may have gaps between its marks, so its centre is a mean and needn't be a level. Weight in a distant band can pull a mark far out, and the centre too.", "Densities of states are of both spins, and are converged to about 5%, except beside narrow peaks and in dips. Those at the Fermi level are averaged over about 0.1 eV, so beside a steep edge they take in its tail.", "The rest of the states lies in shells that aren't named, such as most elements' outer s, or in no orbital, as between the atoms. Most metals' empty p shells aren't projected on, so their neighbours' counts and shares take in part of that weight."], "structure": {"cell": {"a": 3.04, "c": 19.515}, "sites": [["Ti", "2g", 0, 0, 0.1662], ["Ti", "2g", 0, 0, 0.3293], ["Ti", "2h", 0.5, 0.5, 0.0765], ["Ti", "2h", 0.5, 0.5, 0.4185], ["Ni", "1a", 0, 0, 0], ["Rh", "1b", 0, 0, 0.5], ["Rh", "2h", 0.5, 0.5, 0.2482]], "relaxed_in": "r²SCAN", "starting_structure": "a guess, made by putting other elements into another crystal's structure, and relaxing or resizing it with learned potentials"}, "values": {"filled_shells": {"Ti 3d": {"electrons_per_atom": 2.9, "centre_eV": -1.65, "lower_mark_eV": -4.0, "upper_mark_eV": -0.4}, "Ni 3d": {"electrons_per_atom": 8.8, "centre_eV": -2.5, "lower_mark_eV": -3.3, "upper_mark_eV": -1.2}, "Rh 4d": {"electrons_per_atom": 8.3, "centre_eV": -3.45, "lower_mark_eV": -4.6, "upper_mark_eV": -1.9}}, "states_at_the_fermi_level_per_eV_per_atom": 0.47, "mean_states_per_eV_per_atom_in_ranges_from_the_fermi_level": {"−1.5 to 0 eV": 1.01, "−0.3 to 0 eV": 0.57, "0 to 0.3 eV": 0.55, "0 to 1.5 eV": 1.24}, "shares_at_the_fermi_level_percent": {"Ti 3d": 65, "Rh 4d": 9, "Ni 3d": 8, "the rest": 18}, "states_at_the_fermi_level_per_eV_per_atom_of_its_element": {"Ti 3d": 0.47, "Ni 3d": 0.44, "Rh 4d": 0.18}}, "ground_state": {"method": "r²SCAN", "program": "our DFT code", "energy_above_hull_meV_per_atom": 4, "magnetic_order": "none"}, "notes_on_the_results": {"notes": ["Within 1.5 eV of the Fermi level the density of states, per eV and atom and averaged over about 0.1 eV, is highest (2.53) at +1.30 eV. Within 1.5 eV of the Fermi level it is lowest (0.47) at the Fermi level."]}, "run_times": {"this_property": ["Our DFT code, r²SCAN single point with density of states (12 atoms, 432 k-points, 1,936-point k-mesh for the density of states): 23 s on 16 vCPUs (AMD EPYC)."]}}